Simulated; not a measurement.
{"series": "Ideal strengths of C49 TiSi2", "what_changes": "the load", "about": "These values are gathered from the members' own records, and the series may have further members that aren't given here. A pair of members is compared in the methods that have both. The methods disagree on it if two put it in opposite orders, each by more than any stated margin, and it's otherwise too close to tell if one is within that margin. Signs are counted likewise. A percentage is null where the mean size is within the margin. Agreement between methods doesn't show that they're right.", "quantities": [{"quantity": "the peak stress, in GPa", "methods_and_checks": [{"for": ["tension along [0 0 1]", "tension along [0 1 0]", "tension along [1 0 0]"], "about": "The ideal strength is the first peak of the true stress against the engineering strain, along a path that keeps the cell's periodicity and the symmetry that the load leaves. It is an upper bound for a crystal with no defects, and real ones usually fail far below it. Each functional followed its own path in VASP 6.6.1 (a patched build). On the cases calculated so far, the main method missed its check against published measurements, most of them taken from abstracts or at second hand: the limit in tension should be at least the strength of the best whiskers, nanowires and sheets, and was 2.4 times that at the median of 31 axes. But it was over 10% below in 5, mostly fcc metals along [1 1 0], whose measurements are themselves doubtful. Over all, the order was right in 84% of the pairs whose measurements differ by over 30%."}, {"for": ["shear on (0 0 1) along [1 0 0]", "shear on (0 1 0) along [0 0 1]", "shear on (0 1 0) along [1 0 0]"], "about": "The ideal strength is the first peak of the true stress against the engineering strain, along a path that keeps the cell's periodicity and the symmetry that the load leaves. It is an upper bound for a crystal with no defects, and real ones usually fail far below it. Each functional followed its own path in VASP 6.6.1 (a patched build). On the cases calculated so far, the main method missed its check against published measurements, most of them taken from abstracts or at second hand: a crystal's lowest limit in shear differed from the stress at an indenter's first pop-in by 38% (1.9 GPa) at the median of 22 crystals, and was the higher in 12, and the order was right in 83% of the pairs whose measurements differ by over 30%."}], "members": [{"member": "tension along [0 0 1]", "note": "In r²SCAN the path becomes unstable at very roughly 13.1% strain and 24.7 GPa, which is 86% of its highest stress, by a long elastic wave that runs along about (0, -1, 0) in x, y and z and moves the atoms along (0, 0, 1), or else by a phonon at Γ, which is imaginary in the same test. The tests place it only between 24.3 and 26.3 GPa. Beyond that the crystal would leave this path. It may fail there, or turn into a less symmetric form that carries more, which wasn't followed.", "r2SCAN": 28.8, "PBEsol": 26.1, "RPBE": 24.1}, {"member": "tension along [0 1 0]", "r2SCAN": 22.0, "PBEsol": 23.5, "RPBE": 20.0}, {"member": "tension along [1 0 0]", "note": "In r²SCAN the path becomes unstable at about 13.7% strain and 22.7 GPa, which is 93% of its highest stress, by a long elastic wave that runs along about (1, 0, 0) in x, y and z and moves the atoms along (0, 0, 1), or else by a phonon at Γ, which is imaginary in the same test. Beyond that the crystal would leave this path. It may fail there, or turn into a less symmetric form that carries more, which wasn't followed.", "r2SCAN": 24.3, "PBEsol": 22.1, "RPBE": 20.5}, {"member": "shear on (0 0 1) along [1 0 0]", "note": "In r²SCAN the path becomes unstable at very roughly 15.1% strain and 17.0 GPa, which is 93% of its highest stress, by a long elastic wave that runs along about (-0.7, 0, 0.7) in x, y and z and moves the atoms along (0, 1, 0), or else by a phonon at Γ, which is imaginary in the same test. The tests place it only between 16.5 and 18.2 GPa. Beyond that the crystal would leave this path. It may fail there, or turn into a less symmetric form that carries more, which wasn't followed.", "r2SCAN": 18.4, "PBEsol": 18.9, "RPBE": 16.2}, {"member": "shear on (0 1 0) along [0 0 1]", "r2SCAN": 16.4, "PBEsol": 16.8, "RPBE": 14.4}, {"member": "shear on (0 1 0) along [1 0 0]", "note": "In r²SCAN the path becomes unstable at about 19.8% strain and 16.8 GPa, which is 98% of its highest stress, by a long elastic wave that runs along about (-1, 0, 0.1) in x, y and z and moves the atoms along (0.5, 0, 0.9). Beyond that the crystal would leave this path. It may fail there, or turn into a less symmetric form that carries more, which wasn't followed.", "r2SCAN": 17.1, "PBEsol": 17.3, "RPBE": 14.8}], "agreement": {"margin": 0.2, "all methods": {"on_each_member's_sign": {"agree": 6, "disagree": 0}, "on_each_pair's_order": {"agree": 14, "disagree": 1}}, "PBEsol against r2SCAN": {"on_each_member's_sign": {"agree": 6, "disagree": 0}, "on_each_pair's_order": {"agree": 14, "disagree": 1}, "mean_difference": -0.383, "mean_absolute_difference_as_percent_of_the_mean_size": 5.9, "mean_absolute_difference_in_changes_between_members_as_percent_of_their_mean_size": 33.6}, "RPBE against r2SCAN": {"on_each_member's_sign": {"agree": 6, "disagree": 0}, "on_each_pair's_order": {"agree": 15, "disagree": 0}, "mean_difference": -2.83, "mean_absolute_difference_as_percent_of_the_mean_size": 13.4, "mean_absolute_difference_in_changes_between_members_as_percent_of_their_mean_size": 21.8}}}, {"quantity": "the strain at the peak, in per cent", "methods_and_checks": [{"for": ["tension along [0 0 1]", "tension along [0 1 0]", "tension along [1 0 0]"], "about": "The ideal strength is the first peak of the true stress against the engineering strain, along a path that keeps the cell's periodicity and the symmetry that the load leaves. It is an upper bound for a crystal with no defects, and real ones usually fail far below it. Each functional followed its own path in VASP 6.6.1 (a patched build). On the cases calculated so far, the main method missed its check against published measurements, most of them taken from abstracts or at second hand: the limit in tension should be at least the strength of the best whiskers, nanowires and sheets, and was 2.4 times that at the median of 31 axes. But it was over 10% below in 5, mostly fcc metals along [1 1 0], whose measurements are themselves doubtful. Over all, the order was right in 84% of the pairs whose measurements differ by over 30%."}, {"for": ["shear on (0 0 1) along [1 0 0]", "shear on (0 1 0) along [0 0 1]", "shear on (0 1 0) along [1 0 0]"], "about": "The ideal strength is the first peak of the true stress against the engineering strain, along a path that keeps the cell's periodicity and the symmetry that the load leaves. It is an upper bound for a crystal with no defects, and real ones usually fail far below it. Each functional followed its own path in VASP 6.6.1 (a patched build). On the cases calculated so far, the main method missed its check against published measurements, most of them taken from abstracts or at second hand: a crystal's lowest limit in shear differed from the stress at an indenter's first pop-in by 38% (1.9 GPa) at the median of 22 crystals, and was the higher in 12, and the order was right in 83% of the pairs whose measurements differ by over 30%."}], "members": [{"member": "tension along [0 0 1]", "note": "In r²SCAN the path becomes unstable at very roughly 13.1% strain and 24.7 GPa, which is 86% of its highest stress, by a long elastic wave that runs along about (0, -1, 0) in x, y and z and moves the atoms along (0, 0, 1), or else by a phonon at Γ, which is imaginary in the same test. The tests place it only between 24.3 and 26.3 GPa. Beyond that the crystal would leave this path. It may fail there, or turn into a less symmetric form that carries more, which wasn't followed.", "r2SCAN": 20.0, "PBEsol": 17.5, "RPBE": 20.0}, {"member": "tension along [0 1 0]", "r2SCAN": 23.8, "PBEsol": 25.0, "RPBE": 23.6}, {"member": "tension along [1 0 0]", "note": "In r²SCAN the path becomes unstable at about 13.7% strain and 22.7 GPa, which is 93% of its highest stress, by a long elastic wave that runs along about (1, 0, 0) in x, y and z and moves the atoms along (0, 0, 1), or else by a phonon at Γ, which is imaginary in the same test. Beyond that the crystal would leave this path. It may fail there, or turn into a less symmetric form that carries more, which wasn't followed.", "r2SCAN": 17.5, "PBEsol": 17.5, "RPBE": 17.5}, {"member": "shear on (0 0 1) along [1 0 0]", "note": "In r²SCAN the path becomes unstable at very roughly 15.1% strain and 17.0 GPa, which is 93% of its highest stress, by a long elastic wave that runs along about (-0.7, 0, 0.7) in x, y and z and moves the atoms along (0, 1, 0), or else by a phonon at Γ, which is imaginary in the same test. The tests place it only between 16.5 and 18.2 GPa. Beyond that the crystal would leave this path. It may fail there, or turn into a less symmetric form that carries more, which wasn't followed.", "r2SCAN": 21.0, "PBEsol": 21.0, "RPBE": 21.0}, {"member": "shear on (0 1 0) along [0 0 1]", "r2SCAN": 18.5, "PBEsol": 18.5, "RPBE": 17.5}, {"member": "shear on (0 1 0) along [1 0 0]", "note": "In r²SCAN the path becomes unstable at about 19.8% strain and 16.8 GPa, which is 98% of its highest stress, by a long elastic wave that runs along about (-1, 0, 0.1) in x, y and z and moves the atoms along (0.5, 0, 0.9). Beyond that the crystal would leave this path. It may fail there, or turn into a less symmetric form that carries more, which wasn't followed.", "r2SCAN": 21.0, "PBEsol": 22.8, "RPBE": 21.0}], "agreement": {"margin": 2.0, "all methods": {"on_each_member's_sign": {"agree": 6, "disagree": 0}, "on_each_pair's_order": {"agree": 9, "disagree": 0, "too_close_to_tell": 6}}, "PBEsol against r2SCAN": {"on_each_member's_sign": {"agree": 6, "disagree": 0}, "on_each_pair's_order": {"agree": 9, "disagree": 0, "too_close_to_tell": 6}, "mean_difference": 0.0833, "mean_absolute_difference_as_percent_of_the_mean_size": 4.5, "mean_absolute_difference_in_changes_between_members_as_percent_of_their_mean_size": 62.8}, "RPBE against r2SCAN": {"on_each_member's_sign": {"agree": 6, "disagree": 0}, "on_each_pair's_order": {"agree": 10, "disagree": 0, "too_close_to_tell": 5}, "mean_difference": -0.2, "mean_absolute_difference_as_percent_of_the_mean_size": 1.0, "mean_absolute_difference_in_changes_between_members_as_percent_of_their_mean_size": 14.0}}}]}